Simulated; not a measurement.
{"formula": "CmBr2", "space_group": "P6_3/mmc", "property": "magnetic ground state among collinear orders", "method": {"name": "r²SCAN+rVV10", "program": "dft", "known_error": "On compounds of Ce, Yb and the actinides in our tests, it told rightly whether a magnet has a net moment or is an antiferromagnet in 29 of 41, and gave moments to 30 of 43 that have no magnetic order."}, "notes": ["The moments are spins alone, and a site's is that within a sphere whose radius is about 0.4 of its atom's shortest bond.", "The values with spin–orbit coupling rest on a further run, with no atom moved and the spins started along c. All the others leave it out.", "Nearly all the compounds of Cm from which the hull is built are copies of like elements' compounds, so a missing competing phase is likelier than usual."], "caution": "Some of these results are doubtful; see the notes after them.", "values": {"magnetic_order": "antiferromagnetic", "kind_of_order_is_decided_in_this_method": false, "net_moment_μB_per_formula_unit": 0.0, "site_moments_μB": {"Cm": [7.11, -7.11]}, "with_spin_orbit": {"sizes_of_spin_moments_μB": {"Cm": 6.94}}, "without_it_on_the_same_k_points": {"sizes_of_spin_moments_μB": {"Cm": 7.11}}, "list_of_orders": [{"order": "the ground state's order (spins opposed in none of the Cm–Cm pairs at 3.88 Å and all at 6.99 Å)", "energy_meV_per_magnetic_atom": -0.5}, {"order": "spins opposed in none of the Cm–Cm pairs at 3.88 Å and half at 6.99 Å", "energy_meV_per_magnetic_atom": -0.2}, {"order": "parallel spins", "energy_meV_per_magnetic_atom": 0}, {"order": "spins opposed in 1/3 of the Cm–Cm pairs at 3.88 Å and half at 6.99 Å", "energy_meV_per_magnetic_atom": 38}]}, "structure": {"cell": {"a": 3.877, "c": 13.989}, "sites": [["Cm", "2b", 0, 0, 0.25], ["Br", "4f", "1/3", "2/3", 0.1119]], "relaxed_in": "r²SCAN+rVV10", "starting_structure": "a guess, made by putting other elements into another crystal's structure, with its cell estimated from like compounds, by learned potentials and a fit to DFT's volumes"}, "ground_state": {"method": "r²SCAN+rVV10", "program": "dft", "energy_above_hull_meV_per_atom": 0}, "notes_on_the_results": {"notes": ["By their coarse meshes of k-points, the list's energies can be several meV off.", "The magnetic order is undecided, since the lowest states are too close to rank with confidence. One of them has a net moment of 8.0 μB per formula unit, and the values are for another. Spins are parallel out to 6.72 Å, and opposed in all of the Cm–Cm pairs at 6.99 Å and in none at 7.75 Å. The spins form alternating (001) layers, 7.0 Å apart.", "This is the lowest state found from 14 collinear starts. The list's distances and energies, per Cm, are from rougher runs with fewer k-points, on the structure relaxed from parallel spins. With the two compared states relaxed and with the full k-points, this state lies 0.5 meV per Cm below parallel spins. The gap depends on the order: in r²SCAN+rVV10 and on the same k-points, another state, with a net moment of 8.0 μB per formula unit, has a gap that is 0.24 eV narrower. In the rougher runs, an opposed order at −0.5 meV per Cm has a gap in r²SCAN+rVV10 that is 0.30 eV wider than parallel spins'. The list leaves out further states, from +97 up.", "In r²SCAN+rVV10, a gap as narrow as this crystal's is often half the real one, or less."]}}